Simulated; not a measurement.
{"formula": "Ba5AlRh2O11", "space_group": "Pnma", "property": "Bader charges", "method": {"name": "r²SCAN, with Bader's analysis of the density", "program": "our DFT code", "known_error": "In our tests on over 100 crystals, our DFT code's and VASP's mean charges of an element differed by 0.01 e in the median, and by about 0.3 e at most, in perchlorates, where our DFT code's match a calculation with all the electrons."}, "notes": ["Sites are numbered by element in the order of the structure's list, and are given only where an element's atoms differ by 0.05 e or more.", "A Bader charge is not an oxidation state: in a salt it's usually smaller, and in an alloy it also counts how the atoms share the space.", "Our own script averages the atoms' charges, and gives any maximum of the density on a bond between two like atoms of a non-metal or metalloid to those atoms.", "The remaining notes are on the crystal's structure and ground state.", "r²SCAN can choose the wrong magnetic order, or give one to a crystal that really has none."], "caution": "The crystal's structure or ground state is in some doubt; see the notes after the results.", "values": {"mean_charges_e": {"Ba": 1.59, "Al": 2.54, "Rh": 1.65, "O": -1.25}, "charges_of_unlike_sites_e": {"O1": -1.14, "O2": -1.59, "O3": -1.59, "O4": -1.12, "O5": -1.09, "O6": -1.09, "O7": -1.1, "O8": -1.44}, "mean_basin_volumes_Å3": {"Ba": 23.4, "Al": 3.4, "Rh": 10.2, "O": 14.4}}, "structure": {"cell": {"a": 18.73, "b": 5.767, "c": 11.069}, "sites": [["Ba", "4c", 0.0275, 0.25, 0.1052], ["Ba", "4c", 0.069, 0.25, 0.4729], ["Ba", "4c", 0.2479, 0.25, 0.8759], ["Ba", "4c", 0.3263, 0.25, 0.5517], ["Ba", "4c", 0.362, 0.25, 0.1945], ["Al", "4c", 0.1886, 0.25, 0.2426], ["Rh", "4c", 0.0664, 0.25, 0.793], ["Rh", "4c", 0.4357, 0.25, 0.7971], ["O", "4c", 0.1504, 0.25, 0.6901], ["O", "4c", 0.2291, 0.25, 0.1009], ["O", "4c", 0.2495, 0.25, 0.3607], ["O", "4c", 0.408, 0.25, 0.9637], ["O", "4c", 0.4699, 0.25, 0.624], ["O", "8d", 0.014, 0.0203, 0.6815], ["O", "8d", 0.1011, 0.0158, 0.9], ["O", "8d", 0.1359, 0.5006, 0.2558]], "relaxed_in": "r²SCAN", "starting_structure": "a guess, made by putting other elements into another crystal's structure, and relaxing or resizing it with learned potentials"}, "ground_state": {"method": "r²SCAN", "program": "our DFT code", "energy_above_hull_meV_per_atom": 0, "magnetic_order": "ferromagnetic", "kind_of_order_is_decided_in_this_method": false}, "notes_on_the_results": {"notes": ["The remaining notes are on the crystal's structure and ground state.", "The magnetic order is undecided, since the lowest states are too close to rank with confidence.", "Without a U, the gap in r²SCAN of a compound with moments on an open d shell can be several times too narrow.", "The ground state leaves out spin–orbit coupling, which is strong on Rh, and can change or remove the moments, and with them the order and any gap."]}, "run_times": {"this_property": ["Our DFT code, r²SCAN single point with Bader charges (76 atoms, 36 k-points, spin-polarised): 3.5 min on 16 vCPUs (AMD EPYC)."]}}